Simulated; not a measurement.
{"what": "One F atom of 25 eV hits a free monolayer of h-BN, along the normal, as an ion from a plasma would", "aimed_at": "a point 0.1 Å from the highest B atom", "series": "Other records change one of the energy, the projectile, the angle, the aim and the surface.", "method": "Born–Oppenheimer dynamics on r²SCAN forces from plane-wave PAW DFT in VASP, at a cutoff of 400 eV, with the PAW files B_GW, N_GW_new and F_GW_new, the Γ point, Gaussian smearing of 0.08 eV and no dipole correction. Our script moved the atoms by velocity Verlet, with a varying time step. The slab was relaxed in r²SCAN, to forces of 0.01 eV/Å, and starts at rest, with no thermal or zero-point motion. The F arrives as a neutral atom with 25 eV far from the surface, and stands for an ion that has been neutralised on its way in. It starts spin-polarised, and the total spin is free to change. Atoms over 8.1 Å to the side of the first contact have a weak friction, which takes up what would have spread sideways, unless the projectile has touched them or they're off their sites. Spin-polarised states are tried as atoms come loose. They're also tried every 70 steps while a bond is broken. From 95 fs on, up to 32 more trials come every four steps while a recoil of B, C, N, O, S, Se, Mo or W that has been torn from its bonds has no moment, or has come back with a high spin (when a lower one is tried), and up to 20 of them every ten steps while a bond is broken and there's no spin. A torn recoil counts as loose. If a trial's state is lower, and the atom or group that gains the moment is loose, that gets the difference back as motion, having been pulled back by too high a state. Otherwise the difference is lost. Whatever comes clear of the slab is taken out of the cell, and its energy is corrected for the rest of its way by calculating it and the slab apart. The run ends 60 fs after the last atom had 1 eV or was on its way out, or at a limit of time or steps. It goes on for up to 510 fs after the hardest collision while a halogen, or a projectile heavier than He, is driven in and most of the energy is potential, since it may then rebound. If a bond has changed, or the slab has gained or lost an atom, it's then relaxed with its back held, which is a sudden quench. In the energy's account and the table of steps, what can't get away counts as it was when taken out. Any fall to another spin state that VASP made by itself, between trials, counts in the total's error.", "surface": "The sheet has the bulk crystal's lattice, and hangs free. The cell is B₇₅N₇₅, over 406 Å², and 0.0 Å thick.", "known_errors": "This is one trajectory, and no yield or mean. The first collision changes smoothly with the aim and the energy, but what leaves and what damage stays can change wholly with a shift of a few tenths of an Å, as a real surface's vibrations would bring. The surface is undamaged, where one under a plasma is soon disordered. The electrons stay in their ground state, so an ion's neutralisation energy and any heating of the electrons are left out. Along the part of its path that lies no more than 1 Å outside the slab, Lindhard and Scharff's formula puts the projectile's loss to them at 0.1 eV (under 1% of its energy), which is only a rough guide for so slow an atom, and ignores the slab's gap, which should lessen it. The usual cells' sizes and frictions were tested with the learned potential NEP89 and a ZBL repulsion, on 780 impacts of Ar at 25 to 75 eV on 13 surfaces, against cells of about 800 to 1,500 atoms, which for the amorphous ones were wider but no deeper. The projectile's fate was the same in 97%, and the energy that it kept differed by a mean 0.4% of the impact's. Where either cell lost an atom off its top, both lost as many in about 70%. The counts of broken bonds differed by 28% of their mean. The sheet has no substrate, which would stiffen it, and could catch or send back what passes through. This sort of impact hasn't been checked against measurements.", "doubts": ["Some of these results are doubtful; see the notes after them."], "depths": "Depths count down from the host's top, which is the highest atom of its own elements in the slab at rest, outside any loose molecule, and are negative above that. Bonds are judged by distance.", "first_atoms_near_the_line_of_flight_in_r²SCAN": [{"atom": "B", "depth_Å": 0.0, "off_the_line_by_Å": 0.1, "bonded_to": "3 N", "its_shortest_bond_Å": 1.44, "Bader_charge_e": 2.22}, {"atom": "N", "depth_Å": 0.0, "off_the_line_by_Å": 1.38, "bonded_to": "3 B", "its_shortest_bond_Å": 1.44, "Bader_charge_e": -2.21}, {"atom": "N", "depth_Å": 0.0, "off_the_line_by_Å": 1.41, "bonded_to": "3 B", "its_shortest_bond_Å": 1.44, "Bader_charge_e": -2.22}, {"atom": "N", "depth_Å": 0.0, "off_the_line_by_Å": 1.54, "bonded_to": "3 B", "its_shortest_bond_Å": 1.44, "Bader_charge_e": -2.22}], "outcome_in_r²SCAN": "The F is reflected, but lacks 0.73 eV along the normal to get away, and so would fall back, which wasn't followed. Nothing else leaves within 595 fs. No bond is left broken or new.", "the_trajectory_in_r²SCAN": {"fs": 595, "steps": 400, "the_projectile's_greatest_depth_Å": -0.82, "its_closest_approaches_Å": {"B": 0.92, "N": 1.7}, "falls_to_a_lower_electronic_state": ["0.22 eV at 232 fs"], "what_came_clear": [{"what": "F", "through": "the top", "clear_after_fs": 107, "lacks_along_the_normal_to_get_away_eV": 0.73, "kinetic_energy_sideways_eV": 0.56, "cost_of_the_rest_of_its_way_when_taken_out_eV": 0.84}], "greatest_kinetic_energy_of_one_of_the_slab's_atoms_eV": {"B": {"in_the_trajectory": 15.61, "from_a_head-on_collision_of_two_free_atoms": 23.11}, "N": {"in_the_trajectory": 2.5, "from_a_head-on_collision_of_two_free_atoms": 24.43}}, "where_the_energy_is_at_the_end_eV": {"the_motion_of_all_that_left": 0.68, "the_motion_of_all_that_stayed": 7.16, "potential_energy": 7.46, "taken_up_by_friction": 9.59, "lost_in_changes_of_electronic_state": 0.22, "lost_by_the_total's_error": -0.11}, "some_steps": {"columns": ["fs", "the projectile's depth, Å", "its kinetic energy, eV", "its nearest atom, Å", "the slab's kinetic energy, eV", "the potential energy, eV"], "rows": [[0.6, -3.06, 25.42, "B 3.06", 0.0, -0.42], [4.5, -2.43, 25.5, "B 2.43", 0.01, -0.54], [8.4, -1.8, 25.37, "B 1.78", 0.06, -0.49], [12.3, -1.18, 20.67, "B 1.12", 0.36, 3.79], [14.7, -0.91, 5.3, "B 0.92", 5.69, 14.06], [28.1, -0.95, 0.9, "N 2.06", 12.62, 11.33], [49.4, -1.39, 0.84, "B 2.40", 7.47, 16.51], [73.0, -1.78, 0.71, "B 2.76", 8.41, 15.78], [96.9, -2.09, 0.67, "B 3.19", 5.85, 18.34], [138.8, null, null, null, 6.7, 17.09], [590.2, null, null, null, 6.44, 8.33]]}}, "the_hardest_collision": {"about": "The step with the greatest force on the projectile, before anything had left. Its potential energy counts from the slab at rest and the projectile far away, and is a single point in each method on r²SCAN's structures.", "fs": 14.7, "depth_Å": -0.91, "nearest_atom": "B", "distance_Å": 0.92, "r²SCAN_force_eV_per_Å": 85.4, "the_projectile's_kinetic_energy_eV": 5.3, "potential_energy_eV": {"r²SCAN": 14.06, "r²SCAN+rVV10": 13.99, "PBEsol": 13.35, "RPBE": 14.57}, "the_methods'_spread": "1.22 eV, which is 5% of the impact's energy"}, "starting_structure": {"about": "36 atoms at and beneath the first contact, relaxed in r²SCAN. All places are in Cartesian Å, with x and y from the aim, and z from the host's top. The line of flight crosses x = y = 0 at z = 0.00.", "cell": [[18.754, -10.828, 0.0], [0.0, 21.655, 0.0], [0.0, 0.0, 14.0]], "r²SCAN_gap_on_these_k-points_eV": 5.44, "atoms": ["B -0.09 -0.03 0.00", "N 1.16 -0.76 0.00", "N -0.09 1.41 0.00", "N -1.34 -0.76 0.00", "B 2.41 -0.03 0.00", "B 1.16 2.13 0.00", "B 1.16 -2.20 0.00", "B -1.34 2.13 0.00", "B -1.34 -2.20 0.00", "B -2.59 -0.03 0.00", "N 2.41 1.41 0.00", "N -0.09 -2.92 0.00", "N -2.59 1.41 0.00", "N 3.66 -0.76 0.00", "N 1.16 3.58 0.00", "N 2.41 -2.92 0.00", "N -1.34 3.58 0.00", "N -2.59 -2.92 0.00", "N -3.84 -0.76 0.00", "B 3.66 2.13 0.00", "B 3.66 -2.20 0.00", "B -0.09 4.30 0.00", "B -0.09 -4.36 0.00", "B -3.84 2.13 0.00", "B -3.84 -2.20 0.00", "B 4.91 -0.03 0.00", "B 2.41 4.30 0.00", "B 2.41 -4.36 0.00", "B -2.59 4.30 0.00", "B -2.59 -4.36 0.00", "B -5.10 -0.03 0.00", "N 4.91 1.41 0.00", "N 3.66 3.58 0.00", "N 1.16 -5.09 0.00", "N -3.84 3.58 0.00", "N -1.34 -5.09 0.00"]}, "notes_on_the_results": {"doubts": ["The run reached its limit of steps at 595 fs, so more might yet have happened.", "The F that was too slow to get away was taken out all the same, so the slab afterwards lacks it."]}, "run_times": ["r²SCAN relaxation in VASP (150 atoms): 1,069 s on 32 vCPUs (AMD EPYC).", "single points of a free atom or molecule in VASP, in several spin states (r²SCAN) (1 atoms): 80 s on 16 vCPUs (AMD EPYC).", "a leg of a r²SCAN trajectory in VASP, 12 runs (151 atoms): 3,681 to 14,469 s each on 32 vCPUs (AMD EPYC, Intel Xeon).", "single points in VASP (r²SCAN, r²SCAN+rVV10, PBEsol, RPBE), 2 runs (150 to 151 atoms): 364 to 848 s each on 32 vCPUs (AMD EPYC, Intel Xeon).", "single points of a free atom or molecule in VASP, in several spin states (r²SCAN, r²SCAN+rVV10, PBEsol, RPBE) (1 atoms): 267 s on 16 vCPUs (AMD EPYC).", "r²SCAN single point in VASP, with Bader's charges by critic2 (150 atoms): 297 s on 32 vCPUs (Intel Xeon)."]}